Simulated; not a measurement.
{"formula": "TiNbIn", "space_group": "P6_3/mmc", "property": "orbital make-up of the electronic states", "method": {"name": "r²SCAN, with Löwdin's projections of the states", "program": "our DFT code", "known_error": "In our tests on 61 crystals, our DFT code and VASP agreed within 0.05 eV on a centre and 1 point on a share nine times in ten, but another choice of orbitals often changes a share by 10 to 60% of itself, and typically moves a centre by 0.1 eV, or by 0.3 for an early metal's d and 0.7 for a metal's p."}, "notes": ["Our DFT code projects the states on free atoms' orbitals, made orthogonal by Löwdin's method, and our own script averages over energy, so counts and shares are approximate.", "A shell's centre is the mean energy of the middle 80% of its filled states, over all its element's atoms, and its marks are the means around their 10% and 90% points. Its count includes its share of the bonds, so a formally empty shell has one too.", "Energies are from the Fermi level, and states are counted down to −17 eV. A shell may have gaps between its marks, so its centre is a mean and needn't be a level. Weight in a distant band can pull a mark far out, and the centre too.", "Densities of states are of both spins, and are converged to about 5%, except beside narrow peaks and in dips. Those at the Fermi level are averaged over about 0.1 eV, so beside a steep edge they take in its tail.", "The rest of the states lies in shells that aren't named, such as most elements' outer s, or in no orbital, as between the atoms. Most metals' empty p shells aren't projected on, so their neighbours' counts and shares take in part of that weight.", "These states are calculated without spin–orbit coupling, which would split In 5p."], "values": {"filled_shells": {"Ti 3d": {"electrons_per_atom": 2.9, "centre_eV": -1.4, "lower_mark_eV": -3.9, "upper_mark_eV": -0.4}, "Nb 4d": {"electrons_per_atom": 4.3, "centre_eV": -1.65, "lower_mark_eV": -4.1, "upper_mark_eV": -0.5}, "In 5s": {"electrons_per_atom": 1.1, "centre_eV": -6.32, "lower_mark_eV": -7.7, "upper_mark_eV": -3.7}, "In 5p": {"electrons_per_atom": 2.5, "centre_eV": -2.46, "lower_mark_eV": -4.8, "upper_mark_eV": -0.9}}, "states_at_the_fermi_level_per_eV_per_atom": 0.48, "mean_states_per_eV_per_atom_in_ranges_from_the_fermi_level": {"−1.5 to 0 eV": 1.05, "−0.3 to 0 eV": 0.44, "0 to 0.3 eV": 0.52, "0 to 1.5 eV": 0.92}, "shares_at_the_fermi_level_percent": {"Nb 4d": 48, "Ti 3d": 41, "In 5p": 5, "In 5s": 1, "the rest": 5}, "states_at_the_fermi_level_per_eV_per_atom_of_its_element": {"Ti 3d": 0.59, "Nb 4d": 0.68, "In 5s": 0.01, "In 5p": 0.079}}, "structure": {"cell": {"a": 4.772, "c": 5.611}, "sites": [["Ti", "2c", "1/3", "2/3", 0.25], ["Nb", "2a", 0, 0, 0], ["In", "2d", "1/3", "2/3", 0.75]], "relaxed_in": "r²SCAN", "starting_structure": "a guess, made by putting other elements into another crystal's structure, and relaxing or resizing it with learned potentials"}, "ground_state": {"method": "r²SCAN", "program": "our DFT code", "energy_above_hull_meV_per_atom": 0, "magnetic_order": "none"}, "notes_on_the_results": {"notes": ["Within 1.5 eV of the Fermi level the density of states, per eV and atom and averaged over about 0.1 eV, is highest (1.47) at −0.75 eV. It stays above half of that from −1.83 to −0.38 eV, which reaches beyond those 1.5 eV. Within 1.5 eV of the Fermi level it is lowest (0.40) at −0.15 eV."]}, "run_times": {"this_property": ["Our DFT code, r²SCAN single point with density of states (6 atoms, 567 k-points, 3,072-point k-mesh for the density of states): 22 s on 4 vCPUs (AMD EPYC)."]}}